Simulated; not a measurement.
{"material": "Fm-3m ZrC(100) on Pm-3m Sr₃BiN(100)", "family": "metals on semiconductors and insulators", "design": {"substrate": "Sr3BiN", "film": "ZrC", "fit": 1}, "method": "One abrupt interface between two stoichiometric slabs in vacuum, at 0 K, with the film strained to the substrate. Indices are on the axes of each space group's standard setting. Each crystal was relaxed beforehand in r²SCAN+rVV10 in VASP. The learned potential PET-MAD ranked its faces and endings, and with D3 chose the arrangement, and but for magnetic metals and some other magnets set the film's thinning and inner displacements and each slab's far face, which DFT holds as they are. r²SCAN+rVV10 in our DFT code (PAW, 480 eV, dipole correction) relaxed up to 6 Å on each side of the interface, and the same atoms of each slab alone, for up to three pairs of endings. The values are those of the pair with the highest work of separation less the cost of its two cuts, which is the potential's less what the bare slabs gain in DFT. Band edges are those of the unstrained bulk crystals in HSE06, plus any spin–orbit shift, lined up by the atoms' potentials in each slab's middle, and followed to the interface along any field there. The spin–orbit shifts of Sr₃BiN are HSE06's own, on that build. They're how far the whole zone's edges move, against the mean potential, when the coupling is turned on.", "check_against_measurements": {"summary": "The barriers were compared with published measurements on 249 pairs, whatever face was measured and with a pair's two barriers related by its measured gap, and were 0.45 eV off for electrons and 0.53 for holes (root mean square), with the largest misses on wide gaps. Their differences between two substrates under one metal beat predicting none, though for electrons only narrowly without the gaps of over 5 eV, but those between two metals on one substrate didn't: they were 0.44 eV off against 0.38, though 70% of those measured at 0.2 eV or more had the right sign. The works were compared with those of 62 pairs, mostly from liquid drops on ceramics or glass and then raised by 28% (the median by which the solid metals' calculated surface energies exceed their liquids' measured surface tensions), and were 0.76 J/m² too high on average, most of all on nitrides, SiC and diamond, and their differences were worse than predicting none (1.04 against 0.54 J/m²). The dipole is unchecked. Where two metals' barriers were calculated to differ by 0.65 eV or more, the measured difference was typically a third of that, so a ranking of metals is the calculation's, and may not hold in real contacts. The 25 electron barriers that were calculated at 0.6 eV or less, with 1.5 eV or more for holes, were 0.5 eV too low on average. About a fifth of the library was added after this comparison: most of its magnets, ordered alloys and semimetals, every crystal of over 24 atoms, and those with Pr, Nd or a noble gas. Eleven electron barriers with those metals, seven of them Cr's, were then 0.77 eV off, or 0.43 without Cr on BN, which was 2.2 eV too low. Three more were stopped unfinished.", "properties": {"electron barrier": {"bar": "missed, with an error in a change of substrate of 0.63 eV, against a bar of 0.40 and 1.31 for predicting no change", "least_change_taken_as_resolved": "0.65 eV"}, "hole barrier": {"bar": "missed, with an error in a change of substrate of 0.80 eV, against a bar of 0.40 and 1.71 for predicting no change", "least_change_taken_as_resolved": "0.8 eV"}}, "failed": {"a barrier's change between two metals on one substrate": "an error of 0.44 eV, against a bar of 0.40 and 0.38 for predicting no change", "work of separation": "an error in a change of 1.04 J/m², against a bar of 0.45 and 0.54 for predicting no change"}}, "known_limit": "Against measurements of liquid metals on crystals with a gap, this method's works of separation did worse than predicting no change. They are those of ideal, clean faces, and can be many times the measured ones, above all on diamond, SiC and nitrides.", "warnings": ["Nothing tests how far the two crystals would react in time, or whether this interface could be grown. Other faces, endings or oxygen contents can give very different values."], "caution": "Some of these results are doubtful; see the notes after them.", "substrate": {"formula": "Sr3BiN", "space_group": "Pm-3m", "lattice_lengths_A": [5.209, 5.209, 5.209], "face": "(100)", "cells_in_the_ending": 2, "outer_planes_before_relaxing": "Sr₂N, Sr₂Bi₂ at 2.6 Å", "on_the_relaxed_bare_face": "each element's outermost atom lies at a depth of 0.0 Å for Sr, 0.1 Å for N and 2.4 Å for Bi", "hse06_gap_eV": 0.58, "r2scan_rvv10_gap_without_spin_orbit_coupling_eV": 0.55, "spin_orbit_coupling_included": true, "bare_ionisation_energy_eV": 2.09, "bare_electron_affinity_eV": 1.51}, "film": {"formula": "ZrC", "space_group": "Fm-3m", "lattice_lengths_A": [4.705, 4.705, 4.705], "face": "(100)", "cells_in_the_ending": 1, "outer_planes_before_relaxing": "ZrC, ZrC at 2.4 Å", "on_the_relaxed_bare_face": "each element's outermost atom lies at a depth of 0.0 Å for C and 0.1 Å for Zr", "note": "The lattice lengths are the unstrained crystal's, and the bare levels the strained film's.", "bare_work_function_eV": 4.11}, "fit": "10 cells of ZrC(100) on 4 of Sr₃BiN(100), with [021] along [001], in 108.5 Å² and 200 atoms; the film is strained by −1.0% and −1.0% in the plane and +0.5% along its normal", "values": {"electron_barrier_eV": 0.61, "hole_barrier_eV": -0.04, "work_of_separation_J_per_m2": 1.01, "shortest_distance_across_A": 2.05, "interface_dipole_eV": 1.98}, "standard_errors": {"electron_barrier_eV": 0.2, "hole_barrier_eV": 0.2, "interface_dipole_eV": 0.2}, "definitions": {"electron_barrier_eV": "The substrate's conduction edge less the Fermi level.", "hole_barrier_eV": "The Fermi level less the substrate's valence edge.", "work_of_separation_J_per_m2": "The energy to part the interface into two relaxed slabs, with the film still strained.", "shortest_distance_across_A": "The shortest distance between an atom of the substrate and one of the film.", "interface_dipole_eV": "How far joining raises the film's levels against the substrate's, from where a common vacuum level puts them.", "standard_errors": "Rough allowances for tied endings, a field in a slab, charge in r²SCAN's bands or a semimetal's gap on the k-mesh. They aren't statistical, and leave out the method's own error."}, "search": ["the learned potential PET-MAD, with D3's dispersion, relaxed 32 placings, and has a work of separation of 1.10 J/m² for this one", "Sr₃BiN(100) is made neutral by a partly filled outer plane, and ends, before relaxing and in 2 cells of its face, in Sr₂N, Sr₂Bi₂ at 2.6 Å", "ZrC ends, before relaxing and in one cell of its face, in ZrC, ZrC at 2.4 Å"], "other_endings": [], "bonding": "shortest distance across 2.05 Å (Zr–N, the film's atom first); contacts within 1.17 times their covalent radii and 0.7 Å of both atoms' shortest: Zr–N 1.8 per nm² at 2.05–2.12 Å, C–Sr 3.7 per nm² at 2.70–2.88 Å, Zr–Sr 0.9 per nm² at 3.30 Å", "structure": {"cell_A": [[0.0, 10.418, 0.0], [-10.418, 0.0, 0.0], [0.0, 0.0, 51.2]], "symbols": "Sr Sr N Sr Bi Sr Bi Sr Sr N Sr Sr N Sr Bi Sr Bi Sr Sr N Sr Sr N Sr Bi Sr Bi Sr Sr N Sr Sr N Sr Bi Sr Bi Sr Sr N Sr Sr N Sr Bi Sr Bi Sr Sr N Sr Sr N Sr Bi Sr Bi Sr Sr N Sr Sr N Sr Bi Sr Bi Sr Sr N Sr Sr N Sr Bi Sr Bi Sr Sr N Sr Sr N Sr Bi Sr Bi Sr Sr N Sr Sr N Sr Bi Sr Bi Sr Sr N Zr C Zr C Zr C Zr C Zr C Zr C Zr C Zr C Zr C Zr C Zr C Zr C Zr C Zr C Zr C Zr C Zr C Zr C Zr C Zr C Zr C Zr C Zr C Zr C Zr C Zr C Zr C Zr C Zr C Zr C Zr C Zr C Zr C Zr C Zr C Zr C Zr C Zr C Zr C Zr C Zr C Zr C Zr C Zr C Zr C Zr C Zr C Zr C Zr C Zr C", "substrate_atoms": 100, "positions_from_the_learned_potential_A": [[-0.29, 2.61, 6.64], [-3.16, 0.0, 6.52], [-2.52, 2.59, 6.61], [-2.96, 2.6, 9.05], [-10.41, 10.42, 8.96], [-7.6, 2.6, 9.13], [-5.25, 10.42, 9.29], [-0.03, 2.6, 11.55], [-2.58, 0.0, 11.65], [-2.6, 2.6, 11.72], [-5.19, 2.6, 11.78], [-7.84, 0.0, 11.66], [-7.81, 2.6, 11.58], [-2.6, 2.6, 14.27], [0.0, 0.0, 14.27], [-7.81, 2.6, 14.27], [-5.21, 0.0, 14.27], [0.0, 2.6, 16.87], [-2.6, 0.0, 16.87], [-2.6, 2.6, 16.87], [-5.21, 2.6, 16.87], [-7.81, 0.0, 16.87], [-7.81, 2.6, 16.87], [-2.6, 2.6, 19.48], [0.0, 0.0, 19.48], [-7.81, 2.6, 19.48], [-5.21, 0.0, 19.48], [0.0, 2.6, 22.08], [-2.6, 0.0, 22.08], [-2.6, 2.6, 22.08], [-5.21, 2.6, 22.08], [-7.81, 0.0, 22.08], [-7.81, 2.6, 22.08], [-2.6, 2.6, 24.69], [0.0, 0.0, 24.69], [-7.81, 2.6, 24.69], [-5.21, 0.0, 24.69], [-10.39, 2.56, 27.2], [-2.61, 10.41, 27.34], [-2.58, 2.56, 27.34], [-5.21, 2.55, 27.37], [-7.8, 0.0, 27.42], [-7.8, 2.61, 27.34], [-2.39, 2.61, 29.8], [-10.38, 0.0, 29.77], [-7.94, 2.79, 29.88], [-5.33, 0.01, 30.09], [-5.31, 2.86, 32.45], [-8.04, 9.86, 32.51], [-7.26, 4.17, 32.85], [-0.29, 7.81, 6.64], [-3.16, 5.21, 6.52], [-2.52, 7.8, 6.61], [-2.96, 7.81, 9.05], [-10.41, 5.21, 8.96], [-7.6, 7.81, 9.13], [-5.25, 5.21, 9.29], [-0.03, 7.81, 11.55], [-2.58, 5.21, 11.65], [-2.6, 7.81, 11.72], [-5.19, 7.81, 11.78], [-7.84, 5.21, 11.66], [-7.81, 7.81, 11.58], [-2.6, 7.81, 14.27], [0.0, 5.21, 14.27], [-7.81, 7.81, 14.27], [-5.21, 5.21, 14.27], [0.0, 7.81, 16.87], [-2.6, 5.21, 16.87], [-2.6, 7.81, 16.87], [-5.21, 7.81, 16.87], [-7.81, 5.21, 16.87], [-7.81, 7.81, 16.87], [-2.6, 7.81, 19.48], [0.0, 5.21, 19.48], [-7.81, 7.81, 19.48], [-5.21, 5.21, 19.48], [0.0, 7.81, 22.08], [-2.6, 5.21, 22.08], [-2.6, 7.81, 22.08], [-5.21, 7.81, 22.08], [-7.81, 5.21, 22.08], [-7.81, 7.81, 22.08], [-2.6, 7.81, 24.69], [0.0, 5.21, 24.69], [-7.81, 7.81, 24.69], [-5.21, 5.21, 24.69], [-0.0, 7.84, 27.2], [-2.64, 5.21, 27.22], [-2.61, 7.84, 27.37], [-5.23, 7.84, 27.4], [-7.77, 5.21, 27.2], [-7.82, 7.8, 27.31], [-2.48, 7.79, 29.87], [-0.06, 5.19, 29.43], [-8.08, 7.67, 29.86], [-5.08, 5.13, 29.64], [-6.03, 6.39, 32.55], [-9.45, 5.3, 32.51], [-8.18, 7.47, 32.78], [-5.24, 8.41, 44.6], [-3.15, 7.36, 44.68], [-3.15, 7.37, 42.3], [-5.24, 8.41, 42.34], [-5.23, 8.41, 39.97], [-3.15, 7.37, 39.97], [-3.16, 7.37, 37.65], [-5.24, 8.4, 37.59], [-5.22, 8.42, 35.37], [-3.16, 7.36, 35.26], [-2.11, 9.45, 44.6], [-0.03, 8.4, 44.68], [-0.03, 8.41, 42.3], [-2.11, 9.45, 42.34], [-2.11, 9.45, 39.97], [-0.03, 8.41, 39.97], [-10.42, 8.38, 37.62], [-2.11, 9.44, 37.61], [-2.11, 9.45, 35.34], [-0.05, 8.43, 35.25], [-9.4, 0.07, 44.6], [-7.32, 9.45, 44.68], [-7.32, 9.45, 42.3], [-9.4, 0.07, 42.34], [-9.4, 0.07, 39.97], [-7.32, 9.45, 39.97], [-7.34, 9.41, 37.63], [-9.41, 0.07, 37.62], [-9.44, 0.1, 35.43], [-7.32, 9.49, 35.19], [-4.2, 5.28, 44.6], [-2.11, 4.24, 44.68], [-2.11, 4.24, 42.3], [-4.2, 5.28, 42.34], [-4.19, 5.28, 39.97], [-2.11, 4.24, 39.97], [-2.1, 4.24, 37.65], [-4.2, 5.27, 37.59], [-4.17, 5.28, 35.38], [-2.11, 4.24, 35.27], [-1.07, 6.32, 44.6], [-9.4, 5.28, 44.68], [-9.4, 5.28, 42.3], [-1.07, 6.32, 42.34], [-1.07, 6.32, 39.97], [-9.4, 5.28, 39.97], [-9.35, 5.3, 37.57], [-1.06, 6.32, 37.59], [-1.09, 6.33, 35.36], [-9.45, 5.27, 35.16], [-8.36, 7.36, 44.6], [-6.28, 6.32, 44.68], [-6.28, 6.32, 42.3], [-8.36, 7.36, 42.34], [-8.36, 7.37, 39.97], [-6.28, 6.32, 39.97], [-6.33, 6.31, 37.56], [-8.36, 7.36, 37.62], [-8.37, 7.42, 34.9], [-6.23, 6.34, 35.21], [-3.15, 2.16, 44.6], [-1.07, 1.11, 44.68], [-1.07, 1.12, 42.3], [-3.15, 2.15, 42.34], [-3.15, 2.16, 39.97], [-1.07, 1.11, 39.97], [-1.08, 1.11, 37.66], [-3.16, 2.16, 37.61], [-3.14, 2.15, 35.38], [-1.08, 1.12, 35.29], [-0.03, 3.2, 44.6], [-8.36, 2.15, 44.68], [-8.36, 2.16, 42.3], [-0.03, 3.2, 42.34], [-0.03, 3.2, 39.97], [-8.36, 2.16, 39.97], [-8.35, 2.2, 37.63], [-0.02, 3.2, 37.6], [-0.05, 3.18, 35.37], [-8.38, 2.1, 35.26], [-7.32, 4.24, 44.6], [-5.24, 3.2, 44.68], [-5.24, 3.2, 42.3], [-7.32, 4.24, 42.34], [-7.32, 4.24, 39.97], [-5.23, 3.2, 39.97], [-5.27, 3.22, 37.63], [-7.32, 4.24, 37.63], [-7.32, 4.18, 34.91], [-5.2, 3.16, 35.15], [-6.28, 1.11, 44.6], [-4.19, 0.07, 44.68], [-4.19, 0.07, 42.3], [-6.28, 1.11, 42.34], [-6.28, 1.11, 39.97], [-4.19, 0.07, 39.97], [-4.19, 0.08, 37.65], [-6.28, 1.11, 37.61], [-6.28, 1.09, 35.41], [-4.19, 0.07, 35.27]], "relaxed_positions_A": [[-0.29, 2.61, 6.64], [-3.16, 0.0, 6.52], [-2.52, 2.59, 6.61], [-2.96, 2.6, 9.05], [-10.41, 10.42, 8.96], [-7.6, 2.6, 9.13], [-5.25, 10.42, 9.29], [-0.03, 2.6, 11.55], [-2.58, 0.0, 11.65], [-2.6, 2.6, 11.72], [-5.19, 2.6, 11.78], [-7.84, 0.0, 11.66], [-7.81, 2.6, 11.58], [-2.6, 2.6, 14.27], [0.0, 0.0, 14.27], [-7.81, 2.6, 14.27], [-5.21, 0.0, 14.27], [0.0, 2.6, 16.87], [-2.6, 0.0, 16.87], [-2.6, 2.6, 16.87], [-5.21, 2.6, 16.87], [-7.81, 0.0, 16.87], [-7.81, 2.6, 16.87], [-2.6, 2.6, 19.48], [0.0, 0.0, 19.48], [-7.81, 2.6, 19.48], [-5.21, 0.0, 19.48], [0.0, 2.6, 22.08], [-2.6, 0.0, 22.08], [-2.6, 2.6, 22.08], [-5.21, 2.6, 22.08], [-7.81, 0.0, 22.08], [-7.81, 2.6, 22.08], [-2.6, 2.6, 24.69], [0.0, 0.0, 24.69], [-7.81, 2.6, 24.69], [-5.21, 0.0, 24.69], [-10.41, 2.57, 27.19], [-2.6, 10.4, 27.33], [-2.59, 2.56, 27.34], [-5.21, 2.55, 27.36], [-7.82, -0.0, 27.36], [-7.82, 2.61, 27.33], [-2.41, 2.61, 29.79], [-10.4, -0.0, 29.76], [-7.97, 2.73, 29.82], [-5.38, 0.01, 30.09], [-5.36, 2.85, 32.42], [-8.15, 9.83, 32.49], [-7.23, 4.21, 32.91], [-0.29, 7.81, 6.64], [-3.16, 5.21, 6.52], [-2.52, 7.8, 6.61], [-2.96, 7.81, 9.05], [-10.41, 5.21, 8.96], [-7.6, 7.81, 9.13], [-5.25, 5.21, 9.29], [-0.03, 7.81, 11.55], [-2.58, 5.21, 11.65], [-2.6, 7.81, 11.72], [-5.19, 7.81, 11.78], [-7.84, 5.21, 11.66], [-7.81, 7.81, 11.58], [-2.6, 7.81, 14.27], [0.0, 5.21, 14.27], [-7.81, 7.81, 14.27], [-5.21, 5.21, 14.27], [0.0, 7.81, 16.87], [-2.6, 5.21, 16.87], [-2.6, 7.81, 16.87], [-5.21, 7.81, 16.87], [-7.81, 5.21, 16.87], [-7.81, 7.81, 16.87], [-2.6, 7.81, 19.48], [0.0, 5.21, 19.48], [-7.81, 7.81, 19.48], [-5.21, 5.21, 19.48], [0.0, 7.81, 22.08], [-2.6, 5.21, 22.08], [-2.6, 7.81, 22.08], [-5.21, 7.81, 22.08], [-7.81, 5.21, 22.08], [-7.81, 7.81, 22.08], [-2.6, 7.81, 24.69], [0.0, 5.21, 24.69], [-7.81, 7.81, 24.69], [-5.21, 5.21, 24.69], [-0.02, 7.83, 27.21], [-2.63, 5.2, 27.23], [-2.62, 7.84, 27.38], [-5.22, 7.83, 27.39], [-7.78, 5.2, 27.2], [-7.82, 7.8, 27.31], [-2.5, 7.79, 29.88], [-0.07, 5.19, 29.45], [-8.04, 7.69, 29.79], [-5.08, 5.12, 29.65], [-6.04, 6.4, 32.54], [-9.4, 5.32, 32.5], [-8.18, 7.47, 32.83], [-5.23, 8.42, 44.63], [-3.14, 7.37, 44.71], [-3.14, 7.38, 42.33], [-5.23, 8.42, 42.37], [-5.22, 8.42, 40.0], [-3.14, 7.38, 40.0], [-3.14, 7.38, 37.67], [-5.23, 8.42, 37.61], [-5.2, 8.43, 35.39], [-3.15, 7.38, 35.28], [-2.1, 9.46, 44.63], [-0.02, 8.42, 44.71], [-0.02, 8.42, 42.33], [-2.1, 9.46, 42.37], [-2.1, 9.46, 40.0], [-0.01, 8.42, 40.0], [-10.41, 8.4, 37.64], [-2.1, 9.46, 37.63], [-2.09, 9.47, 35.36], [-0.04, 8.45, 35.27], [-9.39, 0.08, 44.63], [-7.31, 9.46, 44.71], [-7.31, 9.46, 42.33], [-9.39, 0.08, 42.37], [-9.39, 0.08, 40.0], [-7.31, 9.46, 40.0], [-7.32, 9.43, 37.65], [-9.39, 0.07, 37.65], [-9.42, 0.12, 35.45], [-7.32, 9.51, 35.22], [-4.18, 5.29, 44.63], [-2.1, 4.25, 44.71], [-2.1, 4.25, 42.33], [-4.18, 5.29, 42.37], [-4.18, 5.29, 40.0], [-2.1, 4.25, 40.0], [-2.1, 4.25, 37.67], [-4.19, 5.28, 37.61], [-4.16, 5.3, 35.4], [-2.09, 4.25, 35.3], [-1.06, 6.33, 44.63], [-9.39, 5.29, 44.71], [-9.39, 5.3, 42.33], [-1.06, 6.33, 42.37], [-1.06, 6.34, 40.0], [-9.39, 5.29, 40.0], [-9.35, 5.31, 37.59], [-1.05, 6.34, 37.61], [-1.07, 6.34, 35.38], [-9.46, 5.28, 35.2], [-8.35, 7.38, 44.63], [-6.27, 6.33, 44.71], [-6.27, 6.34, 42.33], [-8.35, 7.38, 42.37], [-8.35, 7.38, 40.0], [-6.27, 6.34, 40.0], [-6.31, 6.32, 37.59], [-8.34, 7.37, 37.65], [-8.35, 7.44, 34.94], [-6.19, 6.36, 35.24], [-3.14, 2.17, 44.63], [-1.06, 1.12, 44.71], [-1.06, 1.13, 42.33], [-3.14, 2.17, 42.37], [-3.14, 2.17, 40.0], [-1.06, 1.13, 40.0], [-1.06, 1.13, 37.68], [-3.14, 2.17, 37.63], [-3.13, 2.16, 35.39], [-1.07, 1.13, 35.33], [-0.02, 3.21, 44.63], [-8.35, 2.17, 44.71], [-8.35, 2.17, 42.33], [-0.02, 3.21, 42.37], [-0.01, 3.21, 40.0], [-8.35, 2.17, 40.0], [-8.34, 2.2, 37.65], [-0.01, 3.22, 37.62], [-0.04, 3.2, 35.38], [-8.37, 2.11, 35.3], [-7.31, 4.25, 44.63], [-5.22, 3.21, 44.71], [-5.23, 3.21, 42.33], [-7.31, 4.25, 42.37], [-7.31, 4.25, 40.0], [-5.22, 3.21, 40.0], [-5.25, 3.22, 37.65], [-7.31, 4.26, 37.66], [-7.3, 4.2, 34.96], [-5.18, 3.17, 35.19], [-6.27, 1.13, 44.63], [-4.18, 0.08, 44.71], [-4.18, 0.09, 42.33], [-6.27, 1.12, 42.37], [-6.27, 1.13, 40.0], [-4.18, 0.08, 40.0], [-4.18, 0.08, 37.67], [-6.27, 1.13, 37.63], [-6.27, 1.1, 35.42], [-4.18, 0.09, 35.32]], "largest_force_eV_per_A": 0.019}, "notes_on_the_results": {"warnings": ["Sr₃BiN's bare levels, and so the dipole, are those of its partly filled plane, and may be far from a real surface's. So may the line-up, where the crystals hardly bond.", "The Fermi level has reached r²SCAN's own valence band, whose carriers hold it back, so the barriers are less sure. The edges are read just behind the relaxed atoms.", "A negative barrier's size isn't reliable, since the edges were corrected after the charge had settled, and the k-mesh misses the band's extremum. It means that there is little or no barrier, and that the other is about the gap.", "The joined cell has rearranged, moving an atom of N in Sr₃BiN by 1.8 Å, and another search could end elsewhere.", "The crystals have begun to react or mix, and the values include that. These atoms have lost at least half of their shortest bonds to their own crystal, and are bonded to the other: 1 Sr of Sr₃BiN (from N to C).", "The comparison with measurements had no search of the whole zone, and took every spin–orbit shift from r²SCAN, so it doesn't test how the edges of Sr₃BiN are found here."]}, "run_times": ["structure search with the learned potential PET-MAD and D3 (200 atoms): 254 s on 16 vCPUs (Intel Xeon).", "r²SCAN+rVV10 potentials and edges of a bulk crystal in our DFT code (5 atoms): 5 s on 16 vCPUs (AMD EPYC).", "HSE06 band edges of a bulk crystal in our DFT code (5 atoms): 6 s on 16 vCPUs (AMD EPYC).", "r²SCAN+rVV10 relaxation of a slab in our DFT code, 3 runs (100 to 200 atoms): 69 to 857 s each on 16 vCPUs (AMD EPYC).", "r²SCAN+rVV10 single point of a slab in our DFT code (200 atoms): 505 s on 60 vCPUs (AMD EPYC).", "r²SCAN+rVV10 single point of a slab in our DFT code, 2 runs (100 atoms): 107 to 256 s each on 16 vCPUs (AMD EPYC, Intel Xeon).", "HSE06 band edges of Sr₃BiN, at listed points and over the zone, in our DFT code (5 atoms): 8 s on 16 vCPUs (AMD EPYC).", "HSE06 band edges of Sr₃BiN over the zone, without and with spin–orbit coupling, each started from r²SCAN, in our DFT code (5 atoms): 65 s on 16 vCPUs (Intel Xeon)."]}